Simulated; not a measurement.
{"property": "nucleation of a metal on a surface: a small cluster, flat against heaped", "metal": "Bi", "atoms": 5, "substrate": "a free monolayer of MoS₂, with one top S in 16 missing", "series": ["Bi clusters on a free monolayer of MoS₂, with one top S in 16 missing, by the number of atoms", "Clusters of 5 atoms on a free monolayer of MoS₂, with one top S in 16 missing, by the metal", "Clusters of 5 Bi atoms, by the substrate"], "slab": "The sheet has the bulk crystal's lattice, and one atom is held so that it can't drift. Its cell has 47 atoms.", "method": "Plane-wave PAW DFT in our DFT code, with a dipole correction, a 2×2 k-mesh and 0.03 eV of Gaussian smearing, from which the energies are extrapolated to none. r²SCAN+rVV10 (cutoff 450 eV) chose the structures. PBEsol (420 eV) and rev-vdW-DF2 (420 eV) relaxed those again wherever they give a value, with no wider search. All are on r²SCAN+rVV10's lattice. In our DFT code each final energy had a search for lower electronic states with collinear spins, which doesn't try every magnetic order. There is no spin–orbit, zero-point or thermal term, and no vibrations were calculated. The free atom is in each method's lowest state, which needn't be the real atom's.", "search": "The learned potentials PET-MAD-S v1.6.0 and PET-OMat-S v1.0.0 (with D3) and a third one relaxed 490 random, grown and altered starts, and any that split or came within 4.3 Å of its periodic image was dropped. r²SCAN+rVV10 at 450 eV on a 1×1 k-mesh shifted off Γ began to relax 15 of their low structures, and went on with 8, of which 4 had the full settings. A potential also chose some of the relaxations' steps, but every structure here ends on DFT's own forces (at most 0.06 eV/Å, or 0.08 in the other relaxed methods).", "definitions": "A cluster is heaped if an atom sits on top of others, or stands over 1.2 Å above one and clearly further from the slab, so an upright one counts. Any other is called flat, and can be tilted, puckered or even three-dimensional. Either may be a saddle. One under which a bond of the slab has parted counts apart, as reacted. Reactions, alloying and defects weren't searched for. But for their difference, the energies are of the lower of flat and heaped, and a positive binding is a gain.", "known_errors": "This method missed our own marks against measurements. In r²SCAN+rVV10, dimers' binding on metals had a median error of 47% (0.09 eV; always guessing the measured median gives 34%), too strong in 6 of 14, with the right sign in 10 of 11 changes over 0.1 eV. Lone atoms' binding, nearly all on metals, had a median error of 26% (0.53 eV; always guessing the measured median gives 15%), too strong in 21 of 26, with the right sign in 48 of 62 changes over 0.1 eV. Whether the flat cluster of six is the lower gave the observed wetting in 50 of 59 pairs, and wrongly said 'wets' in 9 and 'does not wet' in 0, while guessing that metals alone are wetted gets 50. No nitride, silica or passivated face was among these. A search of twice the effort from another seed, on 25 random pairs of this sort, ended over 0.1 eV lower for 8 of 129 structures and as much higher for 1 (by at most 1.2 eV, or 11% of that one's binding against free atoms). It found 6 forms that the first hadn't, and missed 3. With a denser mesh (and a metal one layer thicker) or a wider sheet, the binding per atom of 12 clusters of four against free atoms moved by at most 0.09 eV (2%). Heaped less flat moved by at most 0.11 eV (10% of its mean size), but for one case whose new search missed the lowest heap, by 2.0 eV.", "doubts": ["The lone adatom sits in the cell's one vacancy, so a binding against lone adatoms or smaller clusters sets one cluster on one vacancy against parts that each have their own. It's far weaker than the binding of an atom that arrives over the perfect sheet, and a negative value doesn't mean that the atoms repel."], "energies_eV": {"binding per atom, against lone adatoms": {"r²SCAN+rVV10": -0.61, "PBEsol": -0.69, "rev-vdW-DF2": -0.55}, "binding of the last atom, against a lone adatom": {"r²SCAN+rVV10": -0.41, "PBEsol": -0.55, "rev-vdW-DF2": -0.38}, "binding per atom, against free atoms": {"r²SCAN+rVV10": 2.33, "PBEsol": 2.71, "rev-vdW-DF2": 2.59}, "binding against two clusters, of 3 and 2 atoms": {"r²SCAN+rVV10": 1.6, "PBEsol": 1.37, "rev-vdW-DF2": 1.51}}, "agreement_on_the_sign": {"binding per atom, against lone adatoms": "all 3 methods agree"}, "forms_not_found": {"flat": "Of the flat structures that r²SCAN+rVV10 followed, 4 became heaped."}, "structures_in_r²SCAN+rVV10": {"surface_cell_ang": [[12.69, 0.0], [-6.35, 10.99]], "heaped": {"shape": "three-dimensional", "raised_atoms": 4, "distances_between_neighbours_ang": [2.96, 2.97, 2.97, 3.0, 3.02, 3.03, 3.71], "each_atom's_nearest_in_the_slab_ang": ["Mo 2.88, Mo 2.90, Mo 2.90, S 3.21, S 3.24, S 3.26", "S 3.62", "S 5.78", "S 3.68", "S 3.62"], "heights_over_the_clean_slab's_highest_atom_but_H_ang": [0.65, 3.2, 5.74, 3.39, 3.26], "largest_move_of_a_slab_atom_but_H_ang": 0.15, "bader_charge_e": 0.62, "atoms'_Hirshfeld_moments_muB": [0.2, 0.0, 0.1, 0.0, 0.1], "moment_of_the_cell_muB": 1.0, "highest_filled_and_lowest_empty_level_on_the_mesh_from_the_vacuum_eV": [-5.01, -4.73], "binding_within_the_cluster_lifted_off_and_frozen_eV": 8.03, "binding_of_that_frozen_cluster_to_the_slab_eV": 3.6, "distance_to_its_periodic_image_ang": 8.2, "atoms_from_its_middle_ang": ["Bi 2.65 0.16 -2.60", "Bi -2.27 -0.56 -0.04", "Bi -0.72 0.05 2.49", "Bi 0.59 -1.27 0.14", "Bi -0.25 1.62 0.01"], "nearest_slab_atoms_ang": ["Mo 2.64 -1.69 -4.80", "Mo 1.06 1.12 -4.82", "Mo 4.22 1.12 -4.84", "S 5.79 0.17 -3.28", "S 4.23 -2.60 -3.26", "S -0.53 0.17 -3.29", "S 4.21 2.94 -3.28", "S 1.04 -2.60 -3.26", "S 1.05 2.95 -3.26"]}}, "lone_adatom": {"binding_against_the_free_atom_eV": {"r²SCAN+rVV10": 2.93, "PBEsol": 3.41, "rev-vdW-DF2": 3.14}, "in_r²SCAN+rVV10": {"each_atom's_nearest_in_the_slab_ang": ["Mo 2.86, Mo 2.87, Mo 2.90, S 3.19, S 3.20, S 3.24"], "heights_over_the_clean_slab's_highest_atom_but_H_ang": [0.61], "largest_move_of_a_slab_atom_but_H_ang": 0.14, "bader_charge_e": 0.35, "atoms'_Hirshfeld_moments_muB": [0.2], "moment_of_the_cell_muB": 1.0, "highest_filled_and_lowest_empty_level_on_the_mesh_from_the_vacuum_eV": [-5.63, -5.39]}}, "free_atom's_unpaired_electrons": {"r²SCAN+rVV10": 3.0, "PBEsol": 3.0, "rev-vdW-DF2": 3.0, "HSE06+D3(BJ)": 3.0, "r²SCAN+rVV10 in VASP": 3.0}, "clean_slab_in_r²SCAN+rVV10": {"band_edges_from_the_vacuum_on_a_3x3_mesh_through_Gamma_eV": [-6.02, -4.85]}, "other_runs": "Those of the lone adatom, the clean slab and the other references are in this pair's record of two atoms, and each smaller cluster's in its own.", "run_times": ["relaxations with a learned potential, and not DFT, 5 runs (52 atoms): 1 to 25 s each on one shared H100.", "search for a cluster's structures on the learned potential PET-MAD-S v1.6.0 (52 atoms): 415 s on 8 vCPUs (AMD EPYC).", "search for a cluster's structures on the learned potential PET-OMat-S v1.0.0 (52 atoms): 336 s on 8 vCPUs (AMD EPYC).", "r²SCAN+rVV10 points of a first look at a cluster, in our DFT code, 8 runs (52 atoms): 70 to 190 s each on 8 vCPUs (AMD EPYC, AMD EPYC 9755, Intel Xeon).", "r²SCAN+rVV10 points of a first look at a cluster (first steps chosen on PET-MAD-S v1.6.0, corrected to them), in our DFT code, 4 runs (52 atoms): 136 to 187 s each on 8 vCPUs (AMD EPYC, AMD EPYC 9755).", "r²SCAN+rVV10 points of a first look at a cluster (first steps chosen on PET-OMat-S v1.0.0, corrected to them), in our DFT code, 3 runs (52 atoms): 97 to 195 s each on 8 vCPUs (AMD EPYC, AMD EPYC 9755).", "r²SCAN+rVV10 points that relax a cluster, in our DFT code, 5 runs (52 atoms): 37 to 774 s each on 8 vCPUs (AMD EPYC 9755).", "r²SCAN+rVV10 points that relax a cluster (first steps chosen on PET-OMat-S v1.0.0, corrected to them), in our DFT code, 2 runs (52 atoms): 75 to 225 s each on 8 vCPUs (AMD EPYC 9755, Intel Xeon).", "r²SCAN+rVV10 points that relax a cluster (first steps chosen on PET-MAD-S v1.6.0, corrected to them), in our DFT code (52 atoms): 57 s on 8 vCPUs (AMD EPYC 9755).", "r²SCAN+rVV10 points that relax a cluster, with the search for lower states (first steps chosen on PET-MAD-S v1.6.0, corrected to them), in our DFT code (52 atoms): 3,045 s on 16 vCPUs (Intel Xeon).", "r²SCAN+rVV10 points that relax a cluster, with the search for lower states, in our DFT code, 4 runs (52 atoms): 349 to 2,859 s each on 16 vCPUs (AMD EPYC, Intel Xeon, Intel Xeon 6975P-C, Intel Xeon Platinum 8488C).", "r²SCAN+rVV10 points that relax a cluster, with the search for lower states (first steps chosen on PET-OMat-S v1.0.0, corrected to them), in our DFT code (52 atoms): 1,962 s on 16 vCPUs (Intel Xeon).", "PBEsol points that relax a cluster, with the search for lower states, in our DFT code (52 atoms): 98 s on 16 vCPUs (AMD EPYC).", "rev-vdW-DF2 points that relax a cluster, with the search for lower states, in our DFT code (52 atoms): 206 s on 16 vCPUs (AMD EPYC).", "r²SCAN+rVV10 single points of a cluster lifted off its slab, with the search for lower states, in our DFT code (5 atoms): 113 s on 8 vCPUs (AMD EPYC 9755)."]}